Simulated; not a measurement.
{"material": "I4₁/a ZrGeO₄(001) on P6₃/mmc SrIn₂P₂(0001)", "family": "junctions of semiconductors and insulators", "design": {"substrate": "SrIn2P2", "film": "ZrGeO4", "fit": 1}, "method": "One abrupt interface between two stoichiometric slabs in vacuum, at 0 K, with the film strained to the substrate. Indices are on the axes of each space group's standard setting. Each crystal was relaxed beforehand in r²SCAN+rVV10 in VASP. The learned potential PET-MAD ranked its faces and endings, and with D3 chose the arrangement, and but for magnetic metals and some other magnets set the film's thinning and inner displacements and each slab's far face, which DFT holds as they are. r²SCAN+rVV10 in our DFT code (PAW, 480 eV, dipole correction) relaxed up to 6 Å on each side of the interface, and the same atoms of each slab alone, for up to three pairs of endings. The values are those of the pair with the highest work of separation less the cost of its two cuts, which is the potential's less what the bare slabs gain in DFT. Band edges are those of the unstrained bulk crystals in HSE06, plus any spin–orbit shift from r²SCAN in VASP, lined up by the atoms' potentials in each slab's middle, and followed to the interface along any field there.", "check_against_measurements": {"summary": "The valence offsets were compared with published measurements on 103 pairs, whatever face was measured, and the conduction offsets on 40, many of them derived from measured gaps. They were 0.91 and 0.93 eV off (root mean square). Half of the valence offsets were within 0.38 eV, but 19 missed by over 1 eV, and the worst by 3.9 eV. Sorted afterwards, those with a face that is said to be made neutral by a partly filled plane, or with a warning of a field, did no better than predicting no change, and those with a gap of over 6 eV were about 1.2 eV off. The work and the dipole are unchecked. About a fifth of the library was added after this comparison: most of its magnets, ordered alloys and semimetals, every crystal of over 24 atoms, and those with Pr, Nd or a noble gas.", "properties": {"valence offset": {"bar": "missed, with a mean error in a change of 0.92 eV, against a bar of 0.35 and 1.76 for predicting no change", "least_change_taken_as_resolved": "0.95 eV"}, "conduction offset": {"bar": "missed, with a mean error in a change of 0.70 eV, against a bar of 0.35 and 1.42 for predicting no change", "least_change_taken_as_resolved": "0.95 eV"}}}, "known_limit": "Our DFT code often warns that a k-mesh, which is shifted off Γ, lacks the crystal's symmetry. For 107 bulk crystals with that warning, the HSE06 gaps were within 0.1 eV of VASP's. Its effect on the slabs is untested.", "warnings": ["Nothing tests how far the two crystals would react in time, or whether this interface could be grown. Other faces, endings or oxygen contents can give very different values."], "caution": "Some of these results are doubtful; see the notes after them.", "substrate": {"formula": "SrIn2P2", "space_group": "P6_3/mmc", "lattice_lengths_A": [4.108, 4.108, 17.88], "face": "(0001)", "cells_in_the_ending": 1, "outer_planes_before_relaxing": "In, P at 1.1 Å", "on_the_relaxed_bare_face": "each element's outermost atom lies at a depth of 0.0 Å for In, 1.6 Å for P and 3.7 Å for Sr", "hse06_gap_eV": 1.0, "r2scan_rvv10_gap_without_spin_orbit_coupling_eV": 0.78, "spin_orbit_coupling_included": true, "bare_ionisation_energy_eV": 4.66, "bare_electron_affinity_eV": 3.66}, "film": {"formula": "ZrGeO4", "space_group": "I4_1/a", "lattice_lengths_A": [4.869, 4.869, 10.553], "face": "(001)", "cells_in_the_ending": 1, "outer_planes_before_relaxing": "O₂, ZrGe at 0.9 Å, O₂ at 1.7 Å, O₂ at 2.6 Å", "on_the_relaxed_bare_face": "each element's outermost atom lies at a depth of 0.0 Å for O, 0.8 Å for Ge and 0.9 Å for Zr", "note": "The lattice lengths are the unstrained crystal's, and the bare levels the strained film's.", "hse06_gap_eV": 5.82, "r2scan_rvv10_gap_without_spin_orbit_coupling_eV": 4.63, "spin_orbit_coupling_included": true, "bare_ionisation_energy_eV": 8.85, "bare_electron_affinity_eV": 3.02}, "fit": "3 cells of ZrGeO₄(001) on 5 of SrIn₂P₂(0001), with [110] along [1-100], in 73.1 Å² and 201 atoms; the film is strained by +3.3% and −0.6% in the plane and −1.0% along its normal", "values": {"valence_offset_eV": -4.22, "conduction_offset_eV": 0.6, "work_of_separation_J_per_m2": 0.8, "shortest_distance_across_A": 2.25, "interface_dipole_eV": -0.04, "alignment": "straddling (type I), with the lower conduction edge in SrIn₂P₂ and the higher valence edge in SrIn₂P₂"}, "standard_errors": {}, "definitions": {"valence_offset_eV": "The film's valence edge less the substrate's.", "conduction_offset_eV": "The film's conduction edge less the substrate's.", "work_of_separation_J_per_m2": "The energy to part the interface into two relaxed slabs, with the film still strained.", "shortest_distance_across_A": "The shortest distance between an atom of the substrate and one of the film.", "interface_dipole_eV": "How far joining raises the film's levels against the substrate's, from where a common vacuum level puts them."}, "search": ["the learned potential PET-MAD, with D3's dispersion, relaxed 32 placings, and has a work of separation of 0.98 J/m² for this one", "SrIn₂P₂ ends, before relaxing and in one cell of its face, in In, P at 1.1 Å", "ZrGeO₄ ends, before relaxing and in one cell of its face, in O₂, ZrGe at 0.9 Å, O₂ at 1.7 Å, O₂ at 2.6 Å"], "other_endings": [], "bonding": "shortest distance across 2.25 Å (O–In, the film's atom first); contacts within 1.17 times their covalent radii and 0.7 Å of both atoms' shortest: O–In 2.7 per nm² at 2.25–2.30 Å, Zr–In 2.7 per nm² at 3.00–3.30 Å, Ge–In 1.4 per nm² at 3.06 Å", "structure": {"cell_A": [[0.0, 7.115, 0.0], [-10.269, -3.557, 0.0], [0.0, 0.0, 57.6]], "symbols": "In P Sr P In In P Sr P In In P Sr P In In P Sr P In In P Sr P In In P Sr P In In P Sr P In In P Sr P In In P Sr P In In P Sr P In In P Sr P In In P Sr P In In P Sr P In In P Sr P In In P Sr P In O O Zr Ge O O O O Zr Ge O O O O Zr Ge O O O O Zr Ge O O O O Zr Ge O O O O Zr Ge O O O O Zr Ge O O O O Zr Ge O O O O Zr Ge O O O O Zr Ge O O O O Zr Ge O O O O Zr Ge O O O O Zr Ge O O O O Zr Ge O O O O Zr Ge O O O O Zr Ge O O O O Zr Ge O O O O Zr Ge O O O O Zr Ge O O O O Zr Ge O O O O Zr Ge O O", "substrate_atoms": 75, "positions_from_the_learned_potential_A": [[-6.16, 1.19, 7.04], [-8.22, 2.37, 8.25], [-8.21, 0.0, 10.18], [-6.16, 1.19, 12.16], [-8.22, 2.37, 13.3], [-8.22, 2.37, 16.08], [-6.16, 1.19, 17.21], [-8.22, -0.0, 19.16], [-8.22, 2.37, 21.1], [-6.16, 1.19, 22.24], [-6.16, 1.19, 25.02], [-8.22, 2.37, 26.15], [-8.25, -0.01, 28.07], [-6.14, 1.21, 29.76], [-8.1, 2.05, 31.4], [-2.05, 1.19, 7.04], [-4.11, 2.37, 8.25], [-4.11, 0.0, 10.18], [-2.05, 1.19, 12.16], [-4.11, 2.37, 13.3], [-4.11, 2.37, 16.08], [-2.05, 1.19, 17.21], [-4.11, -0.0, 19.16], [-4.11, 2.37, 21.1], [-2.05, 1.19, 22.24], [-2.05, 1.19, 25.02], [-4.11, 2.37, 26.15], [-4.06, -0.0, 28.07], [-1.99, 1.21, 30.15], [-4.21, 2.24, 31.33], [-4.11, 4.74, 7.04], [-6.16, -1.18, 8.25], [-6.16, 3.56, 10.18], [-4.11, 4.74, 12.16], [-6.16, -1.19, 13.3], [-6.16, -1.19, 16.08], [-4.11, 4.74, 17.21], [-6.16, 3.56, 19.16], [-6.16, -1.19, 21.1], [-4.11, 4.74, 22.24], [-4.11, 4.74, 25.02], [-6.16, -1.19, 26.15], [-6.18, 3.58, 28.09], [-4.18, 4.72, 30.14], [-6.15, -1.02, 30.99], [-8.22, -2.37, 7.04], [0.0, 2.37, 8.25], [-10.27, -3.56, 10.18], [-8.22, -2.37, 12.16], [0.0, 2.37, 13.3], [0.0, 2.37, 16.08], [-8.22, -2.37, 17.21], [0.0, 0.0, 19.16], [0.0, 2.37, 21.1], [-8.22, -2.37, 22.24], [-8.22, -2.37, 25.02], [0.0, 2.37, 26.15], [-10.23, 3.56, 28.14], [-8.17, -2.42, 30.25], [-10.18, -1.11, 31.09], [-0.0, 4.74, 7.04], [-2.05, 5.93, 8.25], [-2.05, 3.56, 10.18], [0.0, 4.74, 12.16], [-2.05, 5.93, 13.3], [-2.05, 5.93, 16.08], [0.0, 4.74, 17.21], [-2.05, 3.56, 19.16], [-2.05, 5.93, 21.1], [0.0, 4.74, 22.24], [0.0, 4.74, 25.02], [-2.05, 5.93, 26.15], [-2.1, 3.54, 28.11], [-0.09, 4.79, 30.07], [-2.2, 5.91, 31.13], [-4.56, 1.91, 50.56], [-4.28, 5.21, 50.56], [-4.42, -0.0, 49.63], [-4.42, 3.56, 49.88], [-6.34, -0.29, 48.93], [-2.5, 0.29, 48.93], [-4.21, -1.41, 47.91], [-4.63, 1.42, 47.91], [-2.71, 1.78, 47.11], [-6.13, 1.78, 47.05], [-2.38, -0.21, 46.25], [-6.46, 0.21, 46.25], [-4.75, -1.56, 45.35], [-4.09, 1.56, 45.35], [-4.42, 3.56, 44.47], [-4.42, 0.0, 44.53], [-2.94, -0.35, 43.62], [-5.9, 0.35, 43.62], [-4.19, 2.13, 42.73], [-4.65, 4.98, 42.73], [-2.71, 5.34, 41.88], [-6.13, -1.78, 41.83], [-5.81, -0.22, 41.01], [-3.04, 0.22, 41.01], [-4.75, 2.0, 40.12], [-4.09, 5.12, 40.13], [-4.42, 0.0, 39.25], [-4.42, 3.56, 39.31], [-6.36, -0.35, 38.4], [-2.48, 0.35, 38.4], [-4.22, -1.43, 37.47], [-4.63, 1.41, 37.47], [-2.71, 1.76, 36.7], [-6.13, 1.78, 36.62], [-2.4, -0.23, 35.82], [-6.45, 0.23, 35.76], [-4.64, 5.5, 34.81], [-4.17, 1.49, 34.76], [-4.43, 3.48, 34.07], [-4.39, -0.08, 33.94], [-2.77, -0.29, 33.1], [-5.97, -0.11, 33.03], [-1.14, 5.46, 50.56], [-0.86, 1.65, 50.56], [-1.0, 3.56, 49.63], [-1.0, -0.0, 49.88], [-2.92, 3.27, 48.93], [-9.34, 0.29, 48.93], [-0.79, 2.14, 47.91], [-1.2, 4.97, 47.91], [-9.56, 1.78, 47.11], [-2.71, 5.34, 47.05], [-9.23, -0.21, 46.25], [-3.04, 3.77, 46.25], [-1.33, 2.0, 45.35], [-0.67, 5.12, 45.35], [-1.0, 0.0, 44.47], [-1.0, 3.56, 44.53], [-9.78, -0.35, 43.62], [-2.48, 3.91, 43.62], [-0.77, 5.69, 42.73], [-1.22, 1.43, 42.73], [-9.55, -1.78, 41.88], [-2.71, 1.78, 41.83], [-2.38, 3.34, 41.01], [-9.88, 0.22, 41.01], [-1.33, 5.56, 40.12], [-0.67, 1.56, 40.13], [-1.0, 3.56, 39.25], [-1.0, 0.0, 39.31], [-2.94, 3.21, 38.4], [-9.33, 0.35, 38.4], [-0.79, 2.15, 37.48], [-1.22, 4.98, 37.48], [-9.55, 1.8, 36.71], [-2.73, 5.3, 36.62], [-9.28, -0.18, 35.79], [-2.99, 3.73, 35.79], [-1.34, 1.98, 34.82], [-0.65, 5.15, 34.83], [-0.96, 0.02, 34.24], [-1.05, 3.58, 34.06], [-9.82, -0.33, 33.13], [-2.5, 3.9, 33.13], [-7.98, -1.65, 50.56], [-7.7, 1.65, 50.56], [-7.84, 3.56, 49.63], [-7.84, -0.0, 49.88], [-9.77, 3.27, 48.93], [-5.92, 3.84, 48.93], [-7.64, 2.14, 47.91], [-8.05, -2.14, 47.91], [-6.13, -1.78, 47.11], [-9.55, -1.78, 47.05], [-5.8, 3.35, 46.25], [-9.88, -3.35, 46.25], [-8.17, 2.0, 45.35], [-7.52, -2.0, 45.35], [-7.84, 0.0, 44.47], [-7.84, 3.56, 44.53], [-6.36, 3.21, 43.62], [-9.33, -3.2, 43.62], [-7.61, -1.43, 42.73], [-8.07, 1.43, 42.73], [-6.13, 1.78, 41.88], [-9.55, 1.78, 41.83], [-9.23, 3.34, 41.01], [-6.46, 3.78, 41.01], [-8.17, -1.56, 40.12], [-7.52, 1.56, 40.13], [-7.84, 3.56, 39.25], [-7.84, 0.0, 39.31], [-9.78, 3.21, 38.4], [-5.9, 3.91, 38.4], [-7.62, 2.14, 37.49], [-8.04, -2.12, 37.48], [-6.12, -1.78, 36.66], [-9.54, -1.74, 36.64], [-5.79, 3.34, 35.81], [-9.88, -3.32, 35.87], [-8.13, 2.04, 34.86], [-7.62, -1.91, 34.84], [-7.87, 0.09, 34.12], [-7.87, 3.62, 34.01], [-6.32, 3.55, 33.18], [-9.48, 3.81, 33.23]], "relaxed_positions_A": [[-6.16, 1.19, 7.04], [-8.22, 2.37, 8.25], [-8.21, 0.0, 10.18], [-6.16, 1.19, 12.16], [-8.22, 2.37, 13.3], [-8.22, 2.37, 16.08], [-6.16, 1.19, 17.21], [-8.22, 0.0, 19.16], [-8.22, 2.37, 21.1], [-6.16, 1.19, 22.24], [-6.16, 1.19, 25.02], [-8.22, 2.37, 26.15], [-8.21, -0.01, 28.04], [-6.13, 1.2, 29.81], [-8.15, 2.01, 31.35], [-2.05, 1.19, 7.04], [-4.11, 2.37, 8.25], [-4.11, 0.0, 10.18], [-2.05, 1.19, 12.16], [-4.11, 2.37, 13.3], [-4.11, 2.37, 16.08], [-2.05, 1.19, 17.21], [-4.11, 0.0, 19.16], [-4.11, 2.37, 21.1], [-2.05, 1.19, 22.24], [-2.05, 1.19, 25.02], [-4.11, 2.37, 26.15], [-4.04, 0.01, 28.09], [-2.01, 1.2, 30.18], [-4.2, 2.28, 31.34], [-4.11, 4.74, 7.04], [-6.16, -1.18, 8.25], [-6.16, 3.56, 10.18], [-4.11, 4.74, 12.16], [-6.16, -1.19, 13.3], [-6.16, -1.19, 16.08], [-4.11, 4.74, 17.21], [-6.16, 3.56, 19.16], [-6.16, -1.19, 21.1], [-4.11, 4.74, 22.24], [-4.11, 4.74, 25.02], [-6.16, -1.19, 26.15], [-6.15, 3.57, 28.1], [-4.1, 4.76, 30.14], [-6.12, -1.06, 30.96], [-8.22, -2.37, 7.04], [0.0, 2.37, 8.25], [-10.27, -3.56, 10.18], [-8.22, -2.37, 12.16], [0.0, 2.37, 13.3], [0.0, 2.37, 16.08], [-8.22, -2.37, 17.21], [0.0, 0.0, 19.16], [0.0, 2.37, 21.1], [-8.22, -2.37, 22.24], [-8.22, -2.37, 25.02], [0.0, 2.37, 26.15], [-10.24, 3.56, 28.11], [-8.15, -2.45, 30.28], [-10.2, -1.14, 31.02], [-0.0, 4.74, 7.04], [-2.05, 5.93, 8.25], [-2.05, 3.56, 10.18], [0.0, 4.74, 12.16], [-2.05, 5.93, 13.3], [-2.05, 5.93, 16.08], [0.0, 4.74, 17.21], [-2.05, 3.56, 19.16], [-2.05, 5.93, 21.1], [0.0, 4.74, 22.24], [0.0, 4.74, 25.02], [-2.05, 5.93, 26.15], [-2.09, 3.55, 28.11], [0.0, 4.73, 29.93], [-2.03, 5.86, 31.22], [-4.73, 1.91, 50.54], [-4.45, 5.21, 50.54], [-4.59, 0.0, 49.61], [-4.59, 3.56, 49.86], [-6.51, -0.28, 48.91], [-2.67, 0.29, 48.91], [-4.38, -1.41, 47.89], [-4.8, 1.42, 47.89], [-2.88, 1.78, 47.09], [-6.3, 1.78, 47.03], [-2.55, -0.2, 46.23], [-6.63, 0.22, 46.23], [-4.92, -1.55, 45.33], [-4.26, 1.56, 45.33], [-4.59, 3.56, 44.45], [-4.59, 0.01, 44.51], [-3.11, -0.34, 43.6], [-6.07, 0.36, 43.6], [-4.36, 2.14, 42.71], [-4.82, 4.99, 42.71], [-2.88, 5.34, 41.86], [-6.3, -1.77, 41.8], [-5.98, -0.21, 40.99], [-3.21, 0.23, 40.99], [-4.92, 2.0, 40.1], [-4.26, 5.12, 40.11], [-4.59, 0.01, 39.23], [-4.59, 3.56, 39.29], [-6.53, -0.34, 38.38], [-2.65, 0.36, 38.38], [-4.39, -1.42, 37.49], [-4.81, 1.42, 37.48], [-2.88, 1.77, 36.64], [-6.3, 1.79, 36.59], [-2.58, -0.23, 35.81], [-6.63, 0.24, 35.75], [-4.86, 5.52, 34.86], [-4.4, 1.53, 34.84], [-4.6, 3.5, 34.05], [-4.62, -0.04, 34.0], [-3.08, -0.21, 33.16], [-6.16, -0.1, 33.05], [-1.31, 5.47, 50.54], [-1.03, 1.65, 50.54], [-1.17, 3.56, 49.61], [-1.17, 0.0, 49.86], [-3.09, 3.27, 48.91], [-9.51, 0.29, 48.91], [-0.96, 2.15, 47.89], [-1.37, 4.98, 47.89], [-9.73, 1.78, 47.09], [-2.88, 5.34, 47.03], [-9.4, -0.2, 46.23], [-3.21, 3.77, 46.23], [-1.5, 2.0, 45.33], [-0.84, 5.12, 45.33], [-1.17, 0.01, 44.45], [-1.17, 3.56, 44.51], [-9.95, -0.34, 43.6], [-2.65, 3.92, 43.6], [-0.94, 5.69, 42.71], [-1.39, 1.43, 42.71], [-9.72, -1.77, 41.86], [-2.88, 1.78, 41.8], [-2.55, 3.34, 40.99], [-10.05, 0.23, 40.99], [-1.5, 5.56, 40.1], [-0.84, 1.56, 40.11], [-1.17, 3.56, 39.23], [-1.17, 0.01, 39.29], [-3.11, 3.21, 38.38], [-9.5, 0.36, 38.38], [-0.95, 2.15, 37.46], [-1.39, 4.99, 37.48], [-9.73, 1.81, 36.65], [-2.9, 5.31, 36.6], [-9.46, -0.17, 35.77], [-3.17, 3.74, 35.8], [-1.51, 1.97, 34.8], [-0.83, 5.13, 34.83], [-1.19, -0.03, 34.11], [-1.2, 3.57, 34.04], [-9.97, -0.31, 33.1], [-2.68, 3.89, 33.17], [-8.15, -1.65, 50.54], [-7.87, 1.65, 50.54], [-8.01, 3.56, 49.61], [-8.01, 0.0, 49.86], [-9.94, 3.27, 48.91], [-6.09, 3.85, 48.91], [-7.81, 2.15, 47.89], [-8.22, -2.14, 47.89], [-6.3, -1.77, 47.09], [-9.72, -1.77, 47.03], [-5.97, 3.35, 46.23], [-10.05, -3.34, 46.23], [-8.34, 2.0, 45.33], [-7.69, -1.99, 45.33], [-8.01, 0.01, 44.45], [-8.01, 3.56, 44.51], [-6.53, 3.21, 43.6], [-9.5, -3.2, 43.6], [-7.78, -1.42, 42.71], [-8.24, 1.43, 42.71], [-6.3, 1.79, 41.86], [-9.72, 1.78, 41.8], [-9.4, 3.34, 40.99], [-6.63, 3.78, 40.99], [-8.34, -1.55, 40.1], [-7.69, 1.56, 40.11], [-8.01, 3.56, 39.23], [-8.01, 0.01, 39.29], [-9.95, 3.21, 38.38], [-6.07, 3.92, 38.38], [-7.79, 2.14, 37.49], [-8.23, -2.12, 37.47], [-6.31, -1.78, 36.61], [-9.71, -1.75, 36.57], [-5.99, 3.36, 35.81], [-10.07, -3.34, 35.83], [-8.28, 2.06, 34.85], [-7.82, -1.92, 34.83], [-8.06, 0.13, 34.07], [-8.05, 3.63, 33.94], [-6.47, 3.57, 33.16], [-9.66, 3.83, 33.19]], "largest_force_eV_per_A": 0.07}, "notes_on_the_results": {"warnings": ["Alone, the slab of SrIn₂P₂ has states deep in its gap, as a face that isn't fully reconstructed does. Its bare levels, the dipole and the work may therefore be far from a real surface's, and so may the line-up where the crystals hardly bond.", "The joined cell has next to no gap in r²SCAN, so the offsets depend on how the states there are filled."]}, "run_times": ["structure search with the learned potential PET-MAD and D3 (201 atoms): 646 s on 16 vCPUs (AMD EPYC).", "r²SCAN+rVV10 potentials and edges of a bulk crystal in our DFT code, 2 runs (10 to 12 atoms): 6 to 7 s each on 16 vCPUs (AMD EPYC, Intel Xeon).", "HSE06 band edges of a bulk crystal in our DFT code, 2 runs (10 to 12 atoms): 7 to 14 s each on 16 vCPUs (AMD EPYC).", "r²SCAN+rVV10 relaxation of a slab in our DFT code, 3 runs (75 to 201 atoms): 146 to 2,795 s each on 16 vCPUs (AMD EPYC, Intel Xeon).", "r²SCAN+rVV10 single point of a slab in our DFT code, 3 runs (75 to 201 atoms): 75 to 283 s each on 16 vCPUs (AMD EPYC, Intel Xeon)."]}